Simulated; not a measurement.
{"material": "P4₃2₁2 Y₂Ge₂O₇(001) on Fm-3m LaP(100)", "family": "junctions of semiconductors and insulators", "design": {"substrate": "LaP", "film": "Y2Ge2O7", "fit": 1}, "method": "One abrupt interface between two stoichiometric slabs in vacuum, at 0 K, with the film strained to the substrate. Indices are on the axes of each space group's standard setting. Each crystal was relaxed beforehand in r²SCAN+rVV10 in VASP. The learned potential PET-MAD ranked its faces and endings, and with D3 chose the arrangement, and but for magnetic metals and some other magnets set the film's thinning and inner displacements and each slab's far face, which DFT holds as they are. r²SCAN+rVV10 in our DFT code (PAW, 480 eV, dipole correction) relaxed up to 6 Å on each side of the interface, and the same atoms of each slab alone, for up to three pairs of endings. The values are those of the pair with the highest work of separation less the cost of its two cuts, which is the potential's less what the bare slabs gain in DFT. That pair's bare film is then compared, by its shape, with a table, made once beforehand, of the substrates that this library's calculations relaxed for the same cut of its face. Here the most like of them lies clearly above the lowest in a cell that tiles this one, of those with no more paired anions. So the film is also started from that lowest slab, strained to fit, and relaxed and run in the same way as the search's. It ends 0.07 J/m² lower, so the work of separation, the film's bare levels and the dipole are that film's. The field that carries the film's band edges to the interface in the joined cell is still fitted with the search's own film. Band edges are those of the unstrained bulk crystals in HSE06, plus any spin–orbit shift, lined up by the atoms' potentials in each slab's middle, and followed to the interface along any field there. The spin–orbit shifts of LaP are HSE06's own, on that build. They're how far the whole zone's edges move, against the mean potential, when the coupling is turned on. The spin–orbit shifts of Y₂Ge₂O₇ are from r²SCAN in VASP.", "check_against_measurements": {"summary": "The valence offsets were compared with published measurements on 103 pairs, whatever face was measured, and the conduction offsets on 40, many of them derived from measured gaps. They were 0.91 and 0.93 eV off (root mean square). Half of the valence offsets were within 0.38 eV, but 19 missed by over 1 eV, and the worst by 3.9 eV. Sorted afterwards, those with a face that is said to be made neutral by a partly filled plane, or with a warning of a field, did no better than predicting no change, and those with a gap of over 6 eV were about 1.2 eV off. The work and the dipole are unchecked. About a fifth of the library was added after this comparison: most of its magnets, ordered alloys and semimetals, every crystal of over 24 atoms, and those with Pr, Nd or a noble gas.", "properties": {"valence offset": {"bar": "missed, with a mean error in a change of 0.92 eV, against a bar of 0.35 and 1.76 for predicting no change", "least_change_taken_as_resolved": "0.95 eV"}, "conduction offset": {"bar": "missed, with a mean error in a change of 0.70 eV, against a bar of 0.35 and 1.42 for predicting no change", "least_change_taken_as_resolved": "0.95 eV"}}}, "known_limit": "Our DFT code often warns that a k-mesh, which is shifted off Γ, lacks the crystal's symmetry. For 107 bulk crystals with that warning, the HSE06 gaps were within 0.1 eV of VASP's. Its effect on the slabs is untested.", "warnings": ["Only those faces of Y₂Ge₂O₇ that have small cells were tried, so it may have one of lower energy.", "Nothing tests how far the two crystals would react in time, or whether this interface could be grown. Other faces, endings or oxygen contents can give very different values."], "caution": "Some of these results are doubtful; see the notes after them.", "substrate": {"formula": "LaP", "space_group": "Fm-3m", "lattice_lengths_A": [6.05, 6.05, 6.05], "face": "(100)", "cells_in_the_ending": 1, "outer_planes_before_relaxing": "LaP, LaP at 3.0 Å", "on_the_relaxed_bare_face": "each element's outermost atom lies at a depth of 0.0 Å for P and 0.0 Å for La", "hse06_gap_eV": 0.07, "r2scan_rvv10_gap_without_spin_orbit_coupling_eV": 0.05, "spin_orbit_coupling_included": true, "bare_ionisation_energy_eV": 3.99, "bare_electron_affinity_eV": 3.92}, "film": {"formula": "Y2Ge2O7", "space_group": "P4_32_12", "lattice_lengths_A": [6.799, 6.799, 12.379], "face": "(001)", "cells_in_the_ending": 1, "outer_planes_before_relaxing": "O, O at 0.3 Å, YGeO at 0.9 Å, O at 2.5 Å (the cut goes through a plane of Y₂Ge₂O₂, and leaves it partly filled, with YGeO)", "on_the_relaxed_bare_face": "each element's outermost atom lies at a depth of 0.0 Å for O, 0.9 Å for Ge and 1.0 Å for Y", "note": "The lattice lengths are the unstrained crystal's, and the bare levels the strained film's.", "hse06_gap_eV": 5.83, "r2scan_rvv10_gap_without_spin_orbit_coupling_eV": 4.65, "spin_orbit_coupling_included": true, "bare_ionisation_energy_eV": 8.8, "bare_electron_affinity_eV": 2.97}, "fit": "2 cells of Y₂Ge₂O₇(001) on 5 of LaP(100), with [1-10] along [01-3], in 91.5 Å² and 212 atoms; the film is strained by −0.5% and −0.5% in the plane and +0.4% along its normal", "values": {"valence_offset_eV": null, "conduction_offset_eV": null, "work_of_separation_J_per_m2": null, "shortest_distance_across_A": 2.33, "interface_dipole_eV": null, "alignment": null}, "standard_errors": {}, "definitions": {"valence_offset_eV": "The film's valence edge less the substrate's.", "conduction_offset_eV": "The film's conduction edge less the substrate's.", "work_of_separation_J_per_m2": "The energy to part the interface into two relaxed slabs, with the film still strained.", "shortest_distance_across_A": "The shortest distance between an atom of the substrate and one of the film.", "interface_dipole_eV": "How far joining raises the film's levels against the substrate's, from where a common vacuum level puts them."}, "search": ["LaP ends, before relaxing and in one cell of its face, in LaP, LaP at 3.0 Å", "Y₂Ge₂O₇ ends, before relaxing and in one cell of its face, in O, O at 0.3 Å, YGeO at 0.9 Å, O at 2.5 Å (the cut goes through a plane of Y₂Ge₂O₂, and leaves it partly filled, with YGeO)", "Y₂Ge₂O₇ is chiral, and the search may have laid it in either hand"], "other_endings": [], "bonding": "shortest distance across 2.33 Å (Ge–P, the film's atom first); contacts within 1.17 times their covalent radii and 0.7 Å of both atoms' shortest: Ge–P 1.1 per nm² at 2.33 Å, O–La 5.5 per nm² at 2.40–2.61 Å, Y–P 2.2 per nm² at 2.88–3.02 Å", "structure": {"cell_A": [[4.278, 8.556, 0.0], [-8.556, 4.278, 0.0], [0.0, 0.0, 56.0]], "symbols": "La P La P La P La P La P La P La P La P La P La P La P La P La P La P La P La P La P La P La P La P La P La P La P La P La P La P La P La P La P La P La P La P La P La P La P La P La P La P La P La P O O Y Ge O O O O Y Ge O O Ge Y O O O O O Y Ge O O Ge Y O O O O O Y Ge O O Ge Y O O O O O Y Ge O O Ge Y O O O O O Y Ge O O Ge Y O O O O Ge Y O O O O Y Ge O O O O Y Ge O O Ge Y O O O O O Y Ge O O Ge Y O O O O O Y Ge O O Ge Y O O O O O Y Ge O O Ge Y O O O O O Y Ge O O Ge Y O O O O Ge Y O O", "substrate_atoms": 80, "positions_from_the_learned_potential_A": [[-2.14, 6.43, 6.57], [-4.28, 4.29, 6.52], [-4.28, 4.29, 9.51], [-2.14, 6.42, 9.48], [-2.14, 6.42, 12.49], [-4.28, 4.28, 12.49], [-4.28, 4.28, 15.52], [-2.14, 6.42, 15.52], [-2.14, 6.42, 18.54], [-4.28, 4.28, 18.54], [-4.28, 4.28, 21.57], [-2.14, 6.42, 21.57], [-2.15, 6.39, 24.55], [-4.27, 4.23, 24.57], [-4.42, 4.37, 27.96], [-2.16, 6.11, 27.36], [-2.14, 10.71, 6.57], [-4.28, 8.56, 6.52], [-4.28, 8.56, 9.51], [-2.14, 10.7, 9.48], [-2.14, 10.69, 12.49], [-4.28, 8.56, 12.49], [-4.28, 8.56, 15.52], [-2.14, 10.69, 15.52], [-2.14, 10.69, 18.54], [-4.28, 8.56, 18.54], [-4.28, 8.56, 21.57], [-2.14, 10.69, 21.57], [-2.11, 10.69, 24.6], [-4.26, 8.58, 24.58], [-4.34, 8.6, 27.67], [-2.17, 10.82, 27.6], [-6.41, 6.43, 6.57], [-0.0, 0.01, 6.52], [0.0, 0.01, 9.51], [-6.42, 6.42, 9.48], [-6.42, 6.42, 12.49], [0.0, 0.0, 12.49], [0.0, 0.0, 15.52], [-6.42, 6.42, 15.52], [-6.42, 6.42, 18.54], [0.0, 0.0, 18.54], [0.0, 0.0, 21.57], [-6.42, 6.42, 21.57], [-6.36, 6.4, 24.53], [-0.03, 0.02, 24.47], [4.24, 8.55, 27.38], [-6.36, 6.47, 27.39], [2.14, 6.43, 6.57], [-0.0, 4.29, 6.52], [0.0, 4.29, 9.51], [2.13, 6.42, 9.48], [2.14, 6.42, 12.49], [0.0, 4.28, 12.49], [0.0, 4.28, 15.52], [2.14, 6.42, 15.52], [2.14, 6.42, 18.54], [0.0, 4.28, 18.54], [0.0, 4.28, 21.57], [2.14, 6.42, 21.57], [2.13, 6.41, 24.55], [-0.01, 4.23, 24.5], [0.16, 4.19, 27.47], [2.09, 6.4, 27.54], [-2.14, 2.15, 6.57], [-0.0, 8.56, 6.52], [0.0, 8.56, 9.51], [-2.14, 2.14, 9.48], [-2.14, 2.14, 12.49], [0.0, 8.56, 12.49], [0.0, 8.56, 15.52], [-2.14, 2.14, 15.52], [-2.14, 2.14, 18.54], [0.0, 8.56, 18.54], [0.0, 8.56, 21.57], [-2.14, 2.14, 21.57], [-2.17, 2.15, 24.56], [-0.01, 8.55, 24.68], [-0.15, 8.31, 27.8], [-2.28, 1.95, 27.97], [-6.65, 3.57, 49.04], [-0.3, 1.42, 49.48], [-0.16, 3.45, 48.78], [-7.59, 4.96, 48.51], [-6.96, 6.63, 47.99], [-8.29, 4.15, 47.03], [-0.68, 3.24, 46.69], [-4.67, 7.34, 46.01], [1.56, 3.48, 45.8], [-1.94, 2.54, 45.69], [-3.49, 3.32, 45.93], [-6.72, 5.67, 45.31], [-7.48, 4.11, 45.47], [-4.44, 5.27, 45.42], [-5.98, 3.25, 45.01], [-4.55, 12.12, 44.53], [-1.15, 2.5, 44.1], [-6.82, 7.7, 43.51], [-4.84, 5.61, 43.18], [-5.4, 3.25, 42.64], [-6.36, 6.31, 42.57], [-7.21, 4.81, 42.52], [-3.22, 3.65, 42.5], [-1.67, 2.87, 42.45], [3.69, 8.06, 42.38], [-2.93, 10.7, 41.83], [-1.34, 1.45, 41.51], [-6.29, 7.03, 40.95], [-5.21, 3.51, 40.41], [3.28, 7.63, 40.08], [-2.91, 11.35, 39.53], [-3.84, 3.98, 39.46], [-2.33, 3.13, 39.41], [-7.59, 4.98, 39.4], [-6.81, 6.52, 39.34], [-1.3, 1.2, 39.28], [0.32, 3.12, 38.72], [-5.39, 6.86, 38.4], [-4.56, 4.05, 37.85], [-3.17, 11.54, 37.31], [-0.88, 0.78, 36.97], [-0.33, 3.15, 36.42], [-7.92, 4.36, 36.36], [-7.07, 5.87, 36.3], [-2.51, 2.75, 36.29], [-4.05, 3.53, 36.23], [-5.14, 6.9, 36.17], [1.49, 4.24, 35.59], [-4.41, 4.89, 35.2], [-3.82, 12.34, 34.7], [-0.53, 2.94, 34.04], [-4.84, 7.2, 33.96], [1.5, 3.67, 33.39], [-1.89, 2.32, 33.15], [-3.4, 3.18, 33.06], [-6.85, 5.88, 32.74], [-7.47, 4.31, 33.15], [-4.33, 5.14, 32.73], [-6.01, 3.49, 32.6], [-4.41, 12.1, 32.13], [-1.56, 1.73, 31.51], [-3.99, 4.83, 30.23], [-0.94, 1.94, 29.85], [-3.03, 11.5, 30.47], [-1.54, 9.96, 31.21], [0.22, 0.57, 29.68], [-0.23, 5.71, 49.04], [-2.44, 7.84, 49.48], [-2.3, 9.87, 48.78], [-1.18, 7.1, 48.51], [-0.55, 8.77, 47.99], [-1.87, 6.29, 47.03], [-2.82, 9.65, 46.69], [1.75, 9.48, 46.01], [-0.58, 9.9, 45.8], [-4.08, 8.95, 45.69], [-5.63, 9.74, 45.93], [-0.3, 7.81, 45.31], [-1.06, 6.25, 45.47], [1.98, 7.41, 45.42], [0.44, 5.39, 45.01], [-2.41, 5.7, 44.53], [-3.29, 8.92, 44.1], [-0.4, 9.84, 43.51], [1.58, 7.75, 43.18], [1.02, 5.39, 42.64], [0.06, 8.45, 42.57], [-0.79, 6.94, 42.52], [-5.36, 10.06, 42.5], [-3.81, 9.29, 42.45], [-2.72, 5.92, 42.38], [-0.79, 4.29, 41.83], [-3.48, 7.87, 41.51], [0.13, 9.17, 40.95], [1.2, 5.64, 40.41], [-3.14, 5.49, 40.08], [-0.77, 4.94, 39.53], [2.58, 6.12, 39.46], [-4.47, 9.54, 39.41], [-1.17, 7.12, 39.4], [-0.39, 8.66, 39.34], [-3.44, 7.61, 39.28], [-1.81, 9.54, 38.72], [1.03, 9.0, 38.4], [1.86, 6.19, 37.85], [-1.03, 5.12, 37.31], [-3.02, 7.2, 36.97], [-2.47, 9.57, 36.42], [-1.5, 6.5, 36.36], [-0.65, 8.01, 36.3], [-4.65, 9.16, 36.29], [2.36, 5.67, 36.23], [1.28, 9.03, 36.17], [-0.64, 10.64, 35.6], [2.03, 7.04, 35.24], [-1.56, 5.83, 34.75], [-2.66, 9.36, 34.17], [1.74, 9.4, 33.89], [-0.68, 10.09, 33.29], [-3.99, 8.63, 33.35], [-5.4, 9.57, 33.0], [-0.28, 7.9, 33.0], [-0.88, 6.28, 33.19], [2.12, 7.29, 33.06], [0.63, 5.53, 32.72], [-2.1, 5.47, 32.25], [-3.34, 7.74, 31.96], [-3.77, 9.41, 29.88], [-2.43, 8.56, 30.68], [-1.9, 5.29, 30.13], [-0.39, 3.65, 29.82], [-1.34, 7.47, 29.91]], "relaxed_positions_A": [[-2.14, 6.43, 6.57], [-4.28, 4.29, 6.52], [-4.28, 4.29, 9.51], [-2.14, 6.42, 9.48], [-2.14, 6.42, 12.49], [-4.28, 4.28, 12.49], [-4.28, 4.28, 15.52], [-2.14, 6.42, 15.52], [-2.14, 6.42, 18.54], [-4.28, 4.28, 18.54], [-4.28, 4.28, 21.57], [-2.14, 6.42, 21.57], [-2.16, 6.39, 24.58], [-4.26, 4.23, 24.6], [-4.4, 4.38, 27.96], [-2.15, 6.2, 27.45], [-2.14, 10.71, 6.57], [-4.28, 8.56, 6.52], [-4.28, 8.56, 9.51], [-2.14, 10.7, 9.48], [-2.14, 10.69, 12.49], [-4.28, 8.56, 12.49], [-4.28, 8.56, 15.52], [-2.14, 10.69, 15.52], [-2.14, 10.69, 18.54], [-4.28, 8.56, 18.54], [-4.28, 8.56, 21.57], [-2.14, 10.69, 21.57], [-2.11, 10.69, 24.63], [-4.26, 8.59, 24.6], [-4.32, 8.61, 27.68], [-2.15, 10.83, 27.67], [-6.41, 6.43, 6.57], [-0.0, 0.01, 6.52], [0.0, 0.01, 9.51], [-6.42, 6.42, 9.48], [-6.42, 6.42, 12.49], [0.0, 0.0, 12.49], [0.0, 0.0, 15.52], [-6.42, 6.42, 15.52], [-6.42, 6.42, 18.54], [0.0, 0.0, 18.54], [0.0, 0.0, 21.57], [-6.42, 6.42, 21.57], [-6.37, 6.4, 24.55], [-0.03, 0.02, 24.51], [4.26, 8.58, 27.42], [-6.36, 6.48, 27.45], [2.14, 6.43, 6.57], [-0.0, 4.29, 6.52], [0.0, 4.29, 9.51], [2.13, 6.42, 9.48], [2.14, 6.42, 12.49], [0.0, 4.28, 12.49], [0.0, 4.28, 15.52], [2.14, 6.42, 15.52], [2.14, 6.42, 18.54], [0.0, 4.28, 18.54], [0.0, 4.28, 21.57], [2.14, 6.42, 21.57], [2.13, 6.41, 24.58], [-0.01, 4.23, 24.55], [0.16, 4.21, 27.52], [2.11, 6.44, 27.61], [-2.14, 2.15, 6.57], [-0.0, 8.56, 6.52], [0.0, 8.56, 9.51], [-2.14, 2.14, 9.48], [-2.14, 2.14, 12.49], [0.0, 8.56, 12.49], [0.0, 8.56, 15.52], [-2.14, 2.14, 15.52], [-2.14, 2.14, 18.54], [0.0, 8.56, 18.54], [0.0, 8.56, 21.57], [-2.14, 2.14, 21.57], [-2.17, 2.15, 24.57], [-0.01, 8.56, 24.72], [-0.12, 8.37, 27.85], [-2.23, 2.04, 28.0], [-6.65, 3.59, 49.05], [-0.3, 1.43, 49.49], [-0.17, 3.46, 48.79], [-7.6, 4.97, 48.52], [-6.97, 6.65, 48.0], [-8.3, 4.16, 47.05], [-0.68, 3.25, 46.7], [-4.67, 7.35, 46.02], [1.55, 3.49, 45.81], [-1.94, 2.55, 45.7], [-3.49, 3.33, 45.94], [-6.72, 5.68, 45.32], [-7.48, 4.13, 45.48], [-4.44, 5.28, 45.43], [-5.99, 3.27, 45.03], [-4.56, 12.13, 44.55], [-1.15, 2.51, 44.11], [-6.82, 7.72, 43.52], [-4.84, 5.62, 43.19], [-5.4, 3.26, 42.65], [-6.36, 6.32, 42.58], [-7.22, 4.82, 42.53], [-3.22, 3.66, 42.51], [-1.68, 2.88, 42.46], [3.69, 8.07, 42.4], [-2.94, 10.72, 41.84], [-1.34, 1.46, 41.52], [-6.3, 7.05, 40.97], [-5.22, 3.52, 40.43], [3.28, 7.64, 40.09], [-2.91, 11.36, 39.54], [-3.84, 3.99, 39.48], [-2.33, 3.14, 39.42], [-7.59, 4.99, 39.41], [-6.81, 6.53, 39.35], [-1.3, 1.21, 39.29], [0.32, 3.13, 38.73], [-5.39, 6.87, 38.42], [-4.57, 4.06, 37.86], [-3.18, 11.55, 37.32], [-0.89, 0.79, 36.98], [-0.33, 3.16, 36.44], [-7.92, 4.37, 36.37], [-7.07, 5.88, 36.31], [-2.51, 2.76, 36.3], [-4.06, 3.54, 36.24], [-5.14, 6.91, 36.18], [1.48, 4.25, 35.62], [-4.41, 4.91, 35.24], [-3.82, 12.36, 34.71], [-0.54, 2.96, 34.08], [-4.85, 7.21, 33.98], [1.49, 3.69, 33.38], [-1.9, 2.34, 33.18], [-3.4, 3.2, 33.11], [-6.89, 5.91, 32.74], [-7.48, 4.33, 33.15], [-4.32, 5.17, 32.66], [-6.0, 3.52, 32.64], [-4.4, 12.08, 32.15], [-1.6, 1.71, 31.56], [-3.96, 4.85, 30.32], [-0.92, 1.95, 29.92], [-3.04, 11.47, 30.48], [-1.55, 9.97, 31.28], [0.23, 0.58, 29.74], [-0.24, 5.72, 49.05], [-2.44, 7.85, 49.49], [-2.31, 9.88, 48.79], [-1.18, 7.11, 48.52], [-0.55, 8.78, 48.0], [-1.88, 6.3, 47.05], [-2.82, 9.67, 46.7], [1.74, 9.49, 46.02], [-0.59, 9.91, 45.81], [-4.08, 8.97, 45.7], [-5.63, 9.75, 45.94], [-0.3, 7.82, 45.32], [-1.06, 6.26, 45.48], [1.98, 7.42, 45.43], [0.43, 5.41, 45.03], [-2.42, 5.72, 44.55], [-3.29, 8.93, 44.11], [-0.4, 9.85, 43.52], [1.57, 7.76, 43.19], [1.01, 5.4, 42.65], [0.06, 8.46, 42.58], [-0.8, 6.96, 42.53], [-5.36, 10.08, 42.51], [-3.82, 9.3, 42.46], [-2.73, 5.93, 42.4], [-0.8, 4.3, 41.84], [-3.48, 7.88, 41.52], [0.12, 9.19, 40.97], [1.2, 5.66, 40.43], [-3.14, 5.5, 40.09], [-0.77, 4.95, 39.54], [2.58, 6.13, 39.48], [-4.47, 9.55, 39.42], [-1.18, 7.13, 39.41], [-0.4, 8.67, 39.35], [-3.44, 7.62, 39.29], [-1.82, 9.55, 38.73], [1.02, 9.01, 38.42], [1.85, 6.2, 37.86], [-1.04, 5.14, 37.32], [-3.02, 7.21, 36.98], [-2.47, 9.58, 36.44], [-1.51, 6.51, 36.37], [-0.66, 8.02, 36.31], [-4.65, 9.17, 36.3], [2.36, 5.68, 36.24], [1.27, 9.05, 36.18], [-0.65, 10.64, 35.65], [2.03, 7.06, 35.26], [-1.52, 5.82, 34.78], [-2.67, 9.36, 34.21], [1.75, 9.42, 33.95], [-0.68, 10.12, 33.32], [-4.0, 8.64, 33.37], [-5.4, 9.59, 33.04], [-0.28, 7.93, 33.07], [-0.88, 6.31, 33.22], [2.12, 7.32, 33.07], [0.64, 5.58, 32.74], [-2.08, 5.49, 32.29], [-3.33, 7.74, 32.0], [-3.73, 9.38, 29.91], [-2.4, 8.55, 30.73], [-1.88, 5.29, 30.17], [-0.34, 3.65, 29.94], [-1.26, 7.48, 30.02]], "largest_force_eV_per_A": 0.035}, "notes_on_the_results": {"warnings": ["r²SCAN all but closes LaP's gap, so its edges are less sure.", "Y₂Ge₂O₇'s bare levels, and so the dipole, are those of its partly filled plane, and may be far from a real surface's. So may the line-up, where the crystals hardly bond.", "The joined cell has rearranged, moving an atom of O in Y₂Ge₂O₇ by 2.4 Å, and another search could end elsewhere.", "The crystals have begun to react or mix, and the values include that. These atoms have lost at least half of their shortest bonds to their own crystal, and are bonded to the other: 1 O of Y₂Ge₂O₇ (from Ge to La).", "Alone, the slab of Y₂Ge₂O₇ has rearranged, moving an atom of O by 2.5 Å. Its bare levels are that slab's, and the work is measured against it.", "The joined cell is the search's own, and wasn't started again from the lower bare film, so it may not be the lowest. A lower one would have a higher work, and could have another line-up and dipole.", "The comparison with measurements had each search's own bare slabs and joined cell, so it doesn't test a work that is found this way.", "The comparison with measurements had no search of the whole zone, and took every spin–orbit shift from r²SCAN, so it doesn't test how the edges of LaP are found here."], "why_null": "Values of valence_offset_eV, conduction_offset_eV, work_of_separation_J_per_m2, interface_dipole_eV and alignment that aren't known to be sound are left out."}, "run_times": ["structure search with the learned potential PET-MAD and D3 (212 atoms): 755 s on 16 vCPUs (AMD EPYC).", "r²SCAN+rVV10 potentials and edges of a bulk crystal in our DFT code, 2 runs (2 to 44 atoms): 5 to 14 s each on 16 vCPUs (AMD EPYC).", "HSE06 band edges of a bulk crystal in our DFT code (2 atoms): 6 s on 16 vCPUs (AMD EPYC).", "HSE06 band edges of a bulk crystal in our DFT code (44 atoms): 17 s on 60 vCPUs (AMD EPYC).", "r²SCAN+rVV10 relaxation of a slab in our DFT code, 3 runs (80 to 212 atoms): 55 to 852 s each on 16 vCPUs (AMD EPYC).", "r²SCAN+rVV10 single point of a slab in our DFT code, 3 runs (80 to 212 atoms): 18 to 233 s each on 16 vCPUs (AMD EPYC).", "r²SCAN+rVV10 relaxation of the film that starts from the table's slab in our DFT code (132 atoms): 169 s on 16 vCPUs (Intel Xeon).", "r²SCAN+rVV10 single point of the film that starts from the table's slab in our DFT code (132 atoms): 78 s on 16 vCPUs (Intel Xeon).", "HSE06 band edges of LaP, at listed points and over the zone, in our DFT code (2 atoms): 10 s on 16 vCPUs (AMD EPYC).", "HSE06 band edges of LaP over the zone, without and with spin–orbit coupling, each started from r²SCAN, in our DFT code (2 atoms): 48 s on 16 vCPUs (Intel Xeon).", "HSE06 band edges of Y₂Ge₂O₇, at listed points and over the zone, in our DFT code (44 atoms): 32 s on 16 vCPUs (AMD EPYC)."]}